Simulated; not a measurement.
{"property": "binding of a point defect to a dislocation", "host": "Nb", "host_structure": "bcc", "dislocation": "1/2⟨111⟩ screw dislocation", "burgers_vector": "1/2⟨111⟩, 2.83 Å long", "line": "⟨111⟩", "defect": "interstitial B", "series": ["Interstitials at the 1/2⟨111⟩ screw dislocation in Nb, by defect", "Interstitial B at the dislocations of Nb, by dislocation", "Interstitial B at the 1/2⟨111⟩ screw dislocation in bcc elements, by host"], "definition": "The defect's energy in the perfect crystal less that at its best place found at the core, each over the same cell without it, so that a positive value means attraction. The defect is defined by the atoms added and removed, and may take any shape.", "cell": "A periodic cell of 405 atoms, 8.5 Å long along the line, has two straight dislocations of opposite sign. Each lies 20 Å from the nearest other, and the cell was strained to cancel its mean normal stresses across the line, which leaves shear stresses of up to 0.1 GPa. One dislocation takes the defect.", "method": "Plane-wave PAW DFT in our DFT code, at 0 K, with no vibrations or spin–orbit coupling. Every run has a cutoff of 330 eV (the middle of its fade, and below the program's default for many elements) and Gaussian smearing of 0.25 eV. PBEsol relaxed the structures, at its own lattice. The values in r²SCAN and RPBE are single points on those, scaled to each one's own volume. Each supercell's energy follows our DFT code's search for lower electronic states, magnetic ones included. The reference is a perfect supercell of 216 atoms with the same length along the line. Forces are under 0.02 eV/Å, with the atoms over 11 Å across the line from the defect held, on a 1×1×2 k-mesh that is shifted by a quarter step. Half-shifted meshes of 2×2×7 and 3×3×7 in the two cells, run from the same moments with no new search, change PBEsol's binding by +0.01 eV, which is added to each method's value. They also decide between places within 0.08 eV.", "search": "At the core the learned potential PET-MAD made 85 relaxations, from unlike hollows and other places and from random leaps. DFT relaxed 2 structures: the lowest of those. The perfect crystal was searched likewise, with 1 in DFT.", "known_errors": "This kind of calculation narrowly missed its check against measurements. r²SCAN gave 9 of 13 bindings within a factor of 1.5 (median error 18%), while H in Al, N in Fe, O in Ta and Ag in Al were 36 to 70% too weak. Differences between like cases had 13 of 16 signs right, but a median error of 53%, where 50% was allowed. That covers only the hosts Al, Fe, Ni, Cu, Ag, Ta and W. In a test with embedded-atom potentials, this cell bound a vacancy 1% more strongly in W and 7% more strongly in Fe than a cell over twice as wide. In 5 DFT repeats, a line at least half as long again changed the binding by 0.015 eV (3%) on average. In 11 random cases, a search twice as wide and from another seed changed none by over 0.03 eV (3%). On nine bindings in Al, Cu, Mo and W, eight of them in smaller cells, r²SCAN in VASP differed by 0.012 eV (2%) on average, and by at most 0.035 eV (9%). On 27 in Al, Nb and Ta it differed by 0.029 eV (4%) on average, and most for Fe, whose moments differed too: by 0.12 eV (14%) in Ta, and by 0.23 eV in Nb, where our DFT code found no binding. In 58 tests of r²SCAN, PBEsol and RPBE on small cells, these settings gave forces within 0.5% of those at 600 eV with the default cores.", "binding_energy_eV": {"PBEsol": 0.58, "r²SCAN": 0.49, "RPBE": 0.51}, "agreement": "All find attraction. They span 0.09 eV, or 17% of their mean size.", "by_place": {"about": "PBEsol's binding at each unlike place that it relaxed, on the relaxations' mesh, plus the finer meshes' change of the best place's binding. So the other rows can be 0.1 eV off.", "columns": ["x from the core's middle (Å)", "y", "the clean site's volume (% over the crystal's)", "nearest atoms", "binding (eV)"], "rows": [[-0.9, 0.8, 2.1, "7 Nb at 2.18–2.60 Å", 0.58], [-3.2, -1.7, 1.1, "6 Nb at 2.14–2.28 Å", 0.19]]}, "structures_in_PBEsol": {"about": "Of the main states. Atoms are given in Å from the guest, with z along the line, and at the core y normal to {110}. The crystal's nearest neighbours are 2.83 Å apart. An interstitial's clean site is the six nearest atoms of the clean cell. A Löwdin charge depends on its basis, and suits only a comparison of the two places.", "clean_core": {"atoms_unlike_the_crystal's_by_common_neighbour_analysis_in_2.83_ang_of_line": {"other": 3}}, "at_the_core": {"ang_from_the_core's_middle": 1.2, "clean_site's_Voronoi_volume_percent_over_the_crystal's": 2.1, "nearest_atoms": "7 Nb at 2.18–2.60 Å", "host_atoms_that_moved_over_0.3_bonds": 0, "Lowdin_charge_e": -0.79, "moment_added_to_the_cell_muB": 0.0, "atoms": ["B 0.00 0.00 0.00", "Nb 1.28 1.22 -1.28", "Nb -0.41 -1.71 1.30", "Nb -0.31 -1.42 -1.75", "Nb 1.07 0.99 1.76", "Nb -1.68 0.97 1.41", "Nb -1.64 1.03 -1.47", "Nb 2.26 -1.28 0.00", "Nb -3.03 -1.38 -0.11", "Nb -0.26 3.37 0.08", "Nb 1.06 -3.76 0.52", "Nb 2.40 -1.35 -2.84", "Nb 3.79 1.01 -0.51", "Nb 2.39 -1.38 2.84", "Nb -1.72 -3.71 -0.73", "Nb 2.39 3.37 0.72", "Nb 1.09 1.02 -3.98"]}, "in_the_perfect_crystal": {"nearest_atoms": "6 Nb at 2.10–2.27 Å", "host_atoms_that_moved_over_0.3_bonds": 0, "Lowdin_charge_e": -0.76, "moment_added_to_the_cell_muB": 0.0, "atoms": ["B 0.00 0.00 0.00", "Nb 0.86 1.49 1.22", "Nb -0.85 -1.49 -1.21", "Nb 0.66 1.14 -1.84", "Nb -0.65 -1.14 1.85", "Nb -1.97 1.14 0.00", "Nb 1.97 -1.14 0.00", "Nb -2.02 1.14 -2.84", "Nb 1.99 -1.18 -2.84", "Nb 3.35 1.17 -0.91", "Nb -1.99 1.18 2.84", "Nb -3.35 -1.17 0.92", "Nb -0.67 3.48 -0.92", "Nb 2.02 -1.14 2.84", "Nb 0.67 -3.49 0.92", "Nb -0.69 -1.19 -3.87", "Nb 0.69 1.19 3.88", "Nb 2.07 3.58 0.01", "Nb -3.44 -1.19 -1.95", "Nb -2.07 -3.58 0.00", "Nb -0.69 3.58 1.96", "Nb 3.44 1.19 1.95", "Nb 0.69 -3.58 -1.95"]}}, "run_times": ["PBEsol relaxation of the host alone in the dipole's cell, with a search for lower electronic states, in our DFT code (405 atoms): 86 s on one H200.", "a search of a defect's sites and shapes, with the learned potential PET-MAD, 2 runs (216 to 405 atoms): 212 to 354 s each on 16 vCPUs (AMD EPYC, Intel Xeon).", "PBEsol relaxation of the defect in the dipole's cell, with a search for lower electronic states, in our DFT code, 2 runs (406 atoms): 81 s each on one H100.", "PBEsol single point of the host alone in the dipole's cell, on a finer mesh, in our DFT code (405 atoms): 27 s on one H200.", "PBEsol single point of the defect in the dipole's cell, on a finer mesh, in our DFT code (406 atoms): 29 s on one H100.", "r²SCAN single point of the defect in the dipole's cell, with a search for lower electronic states, in our DFT code (406 atoms): 121 s on one H100.", "r²SCAN single point of the host alone in the dipole's cell, with a search for lower electronic states, in our DFT code (405 atoms): 124 s on one H100.", "RPBE single point of the defect in the dipole's cell, with a search for lower electronic states, in our DFT code (406 atoms): 70 s on one H100.", "RPBE single point of the host alone in the dipole's cell, with a search for lower electronic states, in our DFT code (405 atoms): 76 s on one H200.", "PBEsol relaxation of the host alone in the perfect supercell, with a search for lower electronic states, in our DFT code (216 atoms): 707 s on 16 vCPUs (AMD EPYC).", "PBEsol relaxation of the defect in the perfect supercell, with a search for lower electronic states, in our DFT code (217 atoms): 28 s on one H100.", "PBEsol single point of the host alone in the perfect supercell, on a finer mesh, in our DFT code (216 atoms): 22 s on one H200.", "PBEsol single point of the defect in the perfect supercell, on a finer mesh, in our DFT code (217 atoms): 21 s on one H100.", "r²SCAN single point of the defect in the perfect supercell, with a search for lower electronic states, in our DFT code (217 atoms): 42 s on one H100.", "r²SCAN single point of the host alone in the perfect supercell, with a search for lower electronic states, in our DFT code (216 atoms): 1,597 s on 16 vCPUs (AMD EPYC).", "RPBE single point of the defect in the perfect supercell, with a search for lower electronic states, in our DFT code (217 atoms): 25 s on one H100.", "RPBE single point of the host alone in the perfect supercell, with a search for lower electronic states, in our DFT code (216 atoms): 891 s on 16 vCPUs (AMD EPYC)."]}